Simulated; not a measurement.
{"series": "Local modes of v_B–H_i in cubic BN, by charge", "what_changes": "the charge", "about": "These values are gathered from the members' own records, and the series may have further members that aren't given here. A pair of members is compared in the methods that have both. The methods disagree on it if two put it in opposite orders, each by more than any stated margin, and it's otherwise too close to tell if one is within that margin. Signs are counted likewise. A percentage is null where the mean size is within the margin. Agreement between methods doesn't show that they're right.", "quantities": [{"quantity": "the harmonic wavenumber of the highest local vibrational mode of the defect's light atoms and their neighbours, in cm⁻¹", "methods_and_checks": ["Plane-wave PAW DFT in VASP, by finite displacements, in cells of 64 to 224 sites. Each method relaxes the defect itself, on one fixed lattice. A mode counts as local only outside the host's phonon bands, so a defect with none may still vibrate faster than one whose mode lies in a gap between them. Another method's value is for the mode that is highest in r²SCAN, though it may not be that method's own highest. It's r²SCAN's value times their ratio, which may be from a smaller cell or fewer k-points. A small v is a vacancy. For modes of H, r²SCAN passed a check against 43 measured lines, mostly stretches, in Si, Ge, III–V and II–VI compounds and oxides. Taking the anharmonic fundamental where one is given, it was 3.3% off on average and 12% at worst, and its changes between defects in one host were 15% off, with the right sign in all 61 that were over 3%. Ten of those stretches have only a harmonic value, which was 5% too high on average. With the same anharmonic shifts, HSE06 was about 4% off (mostly too high), PBEsol 6% (mostly too low) and RPBE 3%."], "members": [{"member": "-2", "note": "In r²SCAN it lies 119% above the host's phonon bands. The light atom with the largest share is H (93%), which is nearest to N at 1.05 Å.", "r²SCAN": 2871.0, "HSE06": 2902.0, "PBEsol": 2602.0, "RPBE": 2759.0}, {"member": "-1", "note": "In r²SCAN it lies 132% above the host's phonon bands. The light atom with the largest share is H (93%), which is nearest to N at 1.04 Å.", "r²SCAN": 3043.0, "HSE06": 3054.0, "PBEsol": 2838.0, "RPBE": 2977.0}, {"member": "0", "note": "In r²SCAN it lies 151% above the host's phonon bands. The light atom with the largest share is H (94%), which is nearest to N at 1.02 Å.", "r²SCAN": 3297.0, "HSE06": 3337.0, "PBEsol": 3099.0, "RPBE": 3220.0}], "agreement": {"margin": 10.0, "all methods": {"on_each_member's_sign": {"agree": 3, "disagree": 0}, "on_each_pair's_order": {"agree": 3, "disagree": 0}}, "HSE06 against r²SCAN": {"on_each_member's_sign": {"agree": 3, "disagree": 0}, "on_each_pair's_order": {"agree": 3, "disagree": 0}, "mean_difference": 27.3, "mean_absolute_difference_as_percent_of_the_mean_size": 0.9, "mean_absolute_difference_in_changes_between_members_as_percent_of_their_mean_size": 6.8}, "PBEsol against r²SCAN": {"on_each_member's_sign": {"agree": 3, "disagree": 0}, "on_each_pair's_order": {"agree": 3, "disagree": 0}, "mean_difference": -224.0, "mean_absolute_difference_as_percent_of_the_mean_size": 7.3, "mean_absolute_difference_in_changes_between_members_as_percent_of_their_mean_size": 16.7}, "RPBE against r²SCAN": {"on_each_member's_sign": {"agree": 3, "disagree": 0}, "on_each_pair's_order": {"agree": 3, "disagree": 0}, "mean_difference": -85.0, "mean_absolute_difference_as_percent_of_the_mean_size": 2.8, "mean_absolute_difference_in_changes_between_members_as_percent_of_their_mean_size": 10.8}}}]}